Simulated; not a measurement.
{"material": "Pmc2₁ InGaN₂(110) [wurtzite (10-10)] on Pnma Ca₂GeO₄(100)", "family": "junctions of semiconductors and insulators", "design": {"substrate": "Ca2GeO4", "film": "InGaN2", "fit": 1}, "method": "One abrupt interface between two stoichiometric slabs in vacuum, at 0 K, with the film strained to the substrate. Indices are on the axes of each space group's standard setting. Each crystal was relaxed beforehand in r²SCAN+rVV10 in VASP. The learned potential PET-MAD ranked its faces and endings, and with D3 chose the arrangement, and but for magnetic metals and some other magnets set the film's thinning and inner displacements and each slab's far face, which DFT holds as they are. r²SCAN+rVV10 in our DFT code (PAW, 480 eV, dipole correction) relaxed up to 6 Å on each side of the interface, and the same atoms of each slab alone, for up to three pairs of endings. The values are those of the pair with the highest work of separation less the cost of its two cuts, which is the potential's less what the bare slabs gain in DFT. Band edges are those of the unstrained bulk crystals in HSE06, plus any spin–orbit shift from r²SCAN in VASP, lined up by the atoms' potentials in each slab's middle, and followed to the interface along any field there.", "check_against_measurements": {"summary": "The valence offsets were compared with published measurements on 103 pairs, whatever face was measured, and the conduction offsets on 40, many of them derived from measured gaps. They were 0.91 and 0.93 eV off (root mean square). Half of the valence offsets were within 0.38 eV, but 19 missed by over 1 eV, and the worst by 3.9 eV. Sorted afterwards, those with a face that is said to be made neutral by a partly filled plane, or with a warning of a field, did no better than predicting no change, and those with a gap of over 6 eV were about 1.2 eV off. The work and the dipole are unchecked. About a fifth of the library was added after this comparison: most of its magnets, ordered alloys and semimetals, every crystal of over 24 atoms, and those with Pr, Nd or a noble gas.", "properties": {"valence offset": {"bar": "missed, with a mean error in a change of 0.92 eV, against a bar of 0.35 and 1.76 for predicting no change", "least_change_taken_as_resolved": "0.95 eV"}, "conduction offset": {"bar": "missed, with a mean error in a change of 0.70 eV, against a bar of 0.35 and 1.42 for predicting no change", "least_change_taken_as_resolved": "0.95 eV"}}}, "warnings": ["Only those faces of Ca₂GeO₄ that have small cells were tried, so it may have one of lower energy.", "InGaN₂ is a small ordered cell, which stands for a crystal whose mixed atoms are usually disordered. Its gap and band edges may differ from a random one's by a few tenths of an eV.", "Nothing tests how far the two crystals would react in time, or whether this interface could be grown. Other faces, endings or oxygen contents can give very different values."], "substrate": {"formula": "Ca2GeO4", "space_group": "Pnma", "lattice_lengths_A": [11.354, 6.769, 5.237], "face": "(100)", "cells_in_the_ending": 1, "outer_planes_before_relaxing": "Ca, O₂ at 0.6 Å, GeO at 1.4 Å, O at 2.0 Å", "on_the_relaxed_bare_face": "each element's outermost atom lies at a depth of 0.0 Å for Ca, 0.4 Å for O and 1.1 Å for Ge", "hse06_gap_eV": 5.45, "r2scan_rvv10_gap_without_spin_orbit_coupling_eV": 4.23, "spin_orbit_coupling_included": true, "bare_ionisation_energy_eV": 5.59, "bare_electron_affinity_eV": 0.14}, "film": {"formula": "InGaN2", "space_group": "Pmc2_1", "lattice_lengths_A": [3.341, 5.848, 5.45], "face": "(110)", "cells_in_the_ending": 1, "outer_planes_before_relaxing": "InGaN₂, InGaN₂ at 1.0 Å, InGaN₂ at 3.0 Å", "on_the_relaxed_bare_face": "each element's outermost atom lies at a depth of 0.0 Å for N, 0.1 Å for In and 0.4 Å for Ga", "note": "The lattice lengths are the unstrained crystal's, and the bare levels the strained film's.", "hse06_gap_eV": 1.59, "r2scan_rvv10_gap_without_spin_orbit_coupling_eV": 0.82, "spin_orbit_coupling_included": true, "bare_ionisation_energy_eV": 5.9, "bare_electron_affinity_eV": 4.3}, "fit": "1 cell of InGaN₂(110) on 1 of Ca₂GeO₄(100), with [001] along [001], in 35.5 Å² and 120 atoms; the film is strained by +0.5% and −3.9% in the plane and +1.4% along its normal", "values": {"valence_offset_eV": 2.1, "conduction_offset_eV": -1.76, "work_of_separation_J_per_m2": 1.92, "shortest_distance_across_A": 2.05, "interface_dipole_eV": 2.41, "alignment": "straddling (type I), with the lower conduction edge in InGaN₂ and the higher valence edge in InGaN₂"}, "standard_errors": {}, "definitions": {"valence_offset_eV": "The film's valence edge less the substrate's.", "conduction_offset_eV": "The film's conduction edge less the substrate's.", "work_of_separation_J_per_m2": "The energy to part the interface into two relaxed slabs, with the film still strained.", "shortest_distance_across_A": "The shortest distance between an atom of the substrate and one of the film.", "interface_dipole_eV": "How far joining raises the film's levels against the substrate's, from where a common vacuum level puts them."}, "search": ["the learned potential PET-MAD, with D3's dispersion, relaxed 32 placings, and has a work of separation of 1.91 J/m² for this one", "Ca₂GeO₄ ends, before relaxing and in one cell of its face, in Ca, O₂ at 0.6 Å, GeO at 1.4 Å, O at 2.0 Å", "InGaN₂ ends, before relaxing and in one cell of its face, in InGaN₂, InGaN₂ at 1.0 Å, InGaN₂ at 3.0 Å", "InGaN₂'s indices are on its ordered cell's axes, and its (110) is the (10-10) face of its parent wurtzite"], "other_endings": [], "bonding": "shortest distance across 2.05 Å (Ga–O, the film's atom first); contacts within 1.17 times their covalent radii and 0.7 Å of both atoms' shortest: Ga–O 2.8 per nm² at 2.05 Å, In–O 2.8 per nm² at 2.17 Å, N–Ca 8.5 per nm² at 2.43–2.62 Å, Ga–Ca 2.8 per nm² at 2.71 Å", "structure": {"cell_A": [[5.237, 0.0, 0.0], [0.0, 6.769, 0.0], [0.0, 0.0, 57.6]], "symbols": "Ca O O Ge O O Ca Ca O O Ge O O Ca Ca O O Ge O O Ca Ca O O Ge O O Ca Ca O O Ge O O Ca Ca O O Ge O O Ca Ca O O Ge O O Ca Ca O O Ge O O Ca N In Ga N N Ga In N N In Ga N N Ga In N N In Ga N N Ga In N N In Ga N N Ga In N N In Ga N N Ga In N N In Ga N N Ga In N N In Ga N N Ga In N N In Ga N N Ga In N", "substrate_atoms": 56, "positions_from_the_learned_potential_A": [[2.79, 1.69, 6.52], [3.72, 3.6, 6.9], [3.72, 6.56, 6.9], [3.05, 5.08, 7.61], [1.34, 5.08, 7.8], [1.48, 1.69, 8.21], [0.05, 6.72, 8.71], [0.05, 3.43, 8.71], [3.82, 5.07, 9.23], [4.01, 1.69, 9.72], [2.27, 1.69, 9.84], [1.5, 3.08, 10.59], [1.5, 0.3, 10.59], [2.6, 5.08, 11.17], [5.2, 1.69, 11.85], [4.11, 3.68, 12.5], [4.11, 6.48, 12.5], [4.88, 5.08, 13.27], [1.39, 5.08, 13.3], [1.11, 1.69, 13.83], [2.62, 0.0, 14.36], [2.62, 3.38, 14.36], [4.13, 5.08, 14.89], [3.85, 1.69, 15.41], [0.36, 1.69, 15.45], [1.13, 3.09, 16.22], [1.13, 0.29, 16.22], [0.04, 5.08, 16.86], [2.66, 1.69, 17.53], [3.75, 3.68, 18.17], [3.75, 6.48, 18.17], [2.98, 5.08, 18.94], [1.23, 5.08, 18.98], [1.51, 1.69, 19.51], [0.0, 0.0, 20.04], [0.0, 3.38, 20.04], [3.73, 5.08, 20.56], [4.0, 1.69, 21.09], [2.26, 1.69, 21.13], [1.49, 3.09, 21.9], [1.49, 0.29, 21.9], [2.58, 5.08, 22.54], [5.22, 1.68, 23.22], [4.13, 3.67, 23.78], [4.11, 6.48, 23.8], [4.89, 5.07, 24.52], [1.39, 5.07, 24.65], [1.16, 1.64, 25.28], [2.66, 0.0, 25.75], [2.66, 3.33, 25.65], [4.08, 5.05, 26.11], [3.93, 1.69, 26.62], [0.39, 1.7, 26.89], [1.1, 3.21, 27.54], [1.12, 0.29, 27.74], [4.98, 5.13, 28.05], [1.29, 6.52, 51.06], [4.48, 6.58, 50.99], [4.53, 3.24, 50.71], [1.06, 3.35, 51.08], [3.65, 4.81, 50.2], [1.73, 4.88, 50.19], [1.73, 1.6, 50.17], [3.86, 1.61, 50.01], [1.28, 4.85, 48.2], [4.37, 4.93, 48.14], [4.41, 1.58, 48.07], [1.07, 1.68, 48.1], [3.68, 3.15, 47.25], [1.76, 3.23, 47.2], [1.73, 6.68, 47.16], [3.89, 6.73, 47.1], [1.28, 3.19, 45.28], [4.37, 3.26, 45.24], [4.39, 6.69, 45.19], [1.07, 0.01, 45.14], [3.69, 1.48, 44.3], [1.77, 1.57, 44.26], [1.75, 5.0, 44.2], [3.9, 5.07, 44.17], [1.28, 1.53, 42.33], [4.37, 1.59, 42.3], [4.39, 5.02, 42.25], [1.07, 5.12, 42.2], [3.69, 6.58, 41.36], [1.77, 6.68, 41.31], [1.75, 3.34, 41.26], [3.9, 3.4, 41.23], [1.28, 6.63, 39.39], [4.37, 6.69, 39.36], [4.39, 3.36, 39.31], [1.07, 3.45, 39.26], [3.69, 4.92, 38.42], [1.77, 5.01, 38.37], [1.75, 1.67, 38.32], [3.9, 1.73, 38.29], [1.28, 4.97, 36.45], [4.37, 5.03, 36.42], [4.39, 1.69, 36.36], [1.07, 1.78, 36.32], [3.69, 3.25, 35.48], [1.77, 3.34, 35.43], [1.75, 0.01, 35.38], [3.9, 0.07, 35.34], [1.28, 3.29, 33.5], [4.37, 3.32, 33.47], [4.39, 0.05, 33.45], [1.07, 0.1, 33.37], [3.71, 1.56, 32.5], [1.79, 1.67, 32.5], [1.72, 5.1, 32.42], [3.88, 5.18, 32.53], [1.29, 1.61, 30.6], [4.38, 1.64, 30.43], [4.33, 5.15, 30.68], [1.04, 5.21, 30.33], [3.72, 6.59, 29.54], [1.87, 0.06, 29.63], [1.88, 3.37, 29.55], [3.95, 3.57, 29.63]], "relaxed_positions_A": [[2.79, 1.69, 6.52], [3.72, 3.6, 6.9], [3.72, 6.56, 6.9], [3.05, 5.08, 7.61], [1.34, 5.08, 7.8], [1.48, 1.69, 8.21], [0.05, 6.72, 8.71], [0.05, 3.43, 8.71], [3.82, 5.07, 9.23], [4.01, 1.69, 9.72], [2.27, 1.69, 9.84], [1.5, 3.08, 10.59], [1.5, 0.3, 10.59], [2.6, 5.08, 11.17], [5.2, 1.69, 11.85], [4.11, 3.68, 12.5], [4.11, 6.48, 12.5], [4.88, 5.08, 13.27], [1.39, 5.08, 13.3], [1.11, 1.69, 13.83], [2.62, 0.0, 14.36], [2.62, 3.38, 14.36], [4.13, 5.08, 14.89], [3.85, 1.69, 15.41], [0.36, 1.69, 15.45], [1.13, 3.09, 16.22], [1.13, 0.29, 16.22], [0.04, 5.08, 16.86], [2.66, 1.69, 17.53], [3.75, 3.68, 18.17], [3.75, 6.48, 18.17], [2.98, 5.08, 18.94], [1.23, 5.08, 18.98], [1.51, 1.69, 19.51], [0.0, 0.0, 20.04], [0.0, 3.38, 20.04], [3.73, 5.08, 20.56], [4.0, 1.69, 21.09], [2.26, 1.69, 21.13], [1.49, 3.09, 21.9], [1.49, 0.29, 21.9], [2.58, 5.08, 22.54], [5.22, 1.68, 23.23], [4.13, 3.67, 23.77], [4.11, 6.48, 23.79], [4.89, 5.07, 24.52], [1.39, 5.07, 24.65], [1.16, 1.64, 25.27], [2.65, 0.01, 25.75], [2.66, 3.34, 25.66], [4.08, 5.06, 26.11], [3.93, 1.69, 26.61], [0.39, 1.7, 26.88], [1.11, 3.22, 27.53], [1.13, 0.29, 27.73], [4.99, 5.13, 28.05], [1.3, 6.51, 51.06], [4.48, 6.57, 50.99], [4.53, 3.23, 50.71], [1.06, 3.35, 51.08], [3.66, 4.81, 50.2], [1.73, 4.87, 50.19], [1.74, 1.59, 50.17], [3.87, 1.6, 50.01], [1.29, 4.84, 48.2], [4.37, 4.93, 48.14], [4.41, 1.57, 48.07], [1.08, 1.68, 48.1], [3.69, 3.14, 47.25], [1.76, 3.22, 47.19], [1.74, 6.67, 47.16], [3.89, 6.73, 47.1], [1.28, 3.19, 45.28], [4.37, 3.25, 45.24], [4.4, 6.68, 45.19], [1.07, 0.0, 45.14], [3.69, 1.47, 44.3], [1.78, 1.57, 44.26], [1.75, 5.0, 44.2], [3.9, 5.06, 44.17], [1.28, 1.52, 42.33], [4.37, 1.58, 42.3], [4.4, 5.02, 42.25], [1.07, 5.11, 42.2], [3.69, 6.58, 41.36], [1.78, 6.67, 41.31], [1.75, 3.33, 41.26], [3.9, 3.39, 41.23], [1.28, 6.63, 39.39], [4.37, 6.69, 39.36], [4.4, 3.35, 39.31], [1.07, 3.44, 39.26], [3.69, 4.91, 38.42], [1.78, 5.0, 38.37], [1.75, 1.67, 38.32], [3.9, 1.73, 38.29], [1.28, 4.96, 36.45], [4.37, 5.02, 36.42], [4.4, 1.68, 36.36], [1.07, 1.78, 36.32], [3.69, 3.24, 35.48], [1.78, 3.34, 35.43], [1.75, 0.0, 35.38], [3.9, 0.06, 35.34], [1.29, 3.29, 33.5], [4.37, 3.31, 33.47], [4.39, 0.05, 33.45], [1.08, 0.1, 33.37], [3.71, 1.56, 32.49], [1.8, 1.66, 32.5], [1.72, 5.1, 32.41], [3.88, 5.18, 32.54], [1.29, 1.62, 30.6], [4.38, 1.63, 30.42], [4.32, 5.14, 30.68], [1.04, 5.21, 30.33], [3.72, 6.59, 29.54], [1.87, 0.06, 29.63], [1.88, 3.37, 29.55], [3.95, 3.57, 29.63]], "largest_force_eV_per_A": 0.036}, "run_times": ["structure search with the learned potential PET-MAD and D3 (120 atoms): 208 s on 16 vCPUs (Intel Xeon).", "r²SCAN+rVV10 potentials and edges of a bulk crystal in our DFT code, 2 runs (8 to 28 atoms): 4 to 8 s each on 16 vCPUs (AMD EPYC).", "HSE06 band edges of a bulk crystal in our DFT code (28 atoms): 22 s on 60 vCPUs (AMD EPYC).", "HSE06 band edges of a bulk crystal in our DFT code (8 atoms): 22 s on 16 vCPUs (AMD EPYC).", "r²SCAN+rVV10 relaxation of a slab in our DFT code, 3 runs (56 to 120 atoms): 59 to 349 s each on 16 vCPUs (AMD EPYC, Intel Xeon).", "r²SCAN+rVV10 single point of a slab in our DFT code, 3 runs (56 to 120 atoms): 31 to 112 s each on 16 vCPUs (AMD EPYC)."]}